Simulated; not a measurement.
{"material": "P-6m2 TaN(10-10) on C2/m CuNbO₃(110)", "family": "metals on semiconductors and insulators", "design": {"substrate": "CuNbO3", "film": "TaN P-6m2", "fit": 1}, "method": "One abrupt interface between two stoichiometric slabs in vacuum, at 0 K, with the film strained to the substrate. Indices are on the axes of each space group's standard setting. Each crystal was relaxed beforehand in r²SCAN+rVV10 in VASP. The learned potential PET-MAD ranked its faces and endings, and with D3 chose the arrangement, and but for magnetic metals and some other magnets set the film's thinning and inner displacements and each slab's far face, which DFT holds as they are. r²SCAN+rVV10 in our DFT code (PAW, 480 eV, dipole correction) relaxed up to 6 Å on each side of the interface, and the same atoms of each slab alone, for up to three pairs of endings. The values are those of the pair with the highest work of separation less the cost of its two cuts, which is the potential's less what the bare slabs gain in DFT. Band edges are those of the unstrained bulk crystals in HSE06, plus any spin–orbit shift from r²SCAN in VASP, lined up by the atoms' potentials in each slab's middle, and followed to the interface along any field there.", "check_against_measurements": {"summary": "The barriers were compared with published measurements on 249 pairs, whatever face was measured and with a pair's two barriers related by its measured gap, and were 0.45 eV off for electrons and 0.53 for holes (root mean square), with the largest misses on wide gaps. Their differences between two substrates under one metal beat predicting none, though for electrons only narrowly without the gaps of over 5 eV, but those between two metals on one substrate didn't: they were 0.44 eV off against 0.38, though 70% of those measured at 0.2 eV or more had the right sign. The works were compared with those of 62 pairs, mostly from liquid drops on ceramics or glass and then raised by 28% (the median by which the solid metals' calculated surface energies exceed their liquids' measured surface tensions), and were 0.76 J/m² too high on average, most of all on nitrides, SiC and diamond, and their differences were worse than predicting none (1.04 against 0.54 J/m²). The dipole is unchecked. Where two metals' barriers were calculated to differ by 0.65 eV or more, the measured difference was typically a third of that, so a ranking of metals is the calculation's, and may not hold in real contacts. The 25 electron barriers that were calculated at 0.6 eV or less, with 1.5 eV or more for holes, were 0.5 eV too low on average. About a fifth of the library was added after this comparison: most of its magnets, ordered alloys and semimetals, every crystal of over 24 atoms, and those with Pr, Nd or a noble gas. Eleven electron barriers with those metals, seven of them Cr's, were then 0.77 eV off, or 0.43 without Cr on BN, which was 2.2 eV too low. Three more were stopped unfinished.", "properties": {"electron barrier": {"bar": "missed, with an error in a change of substrate of 0.63 eV, against a bar of 0.40 and 1.31 for predicting no change", "least_change_taken_as_resolved": "0.65 eV"}, "hole barrier": {"bar": "missed, with an error in a change of substrate of 0.80 eV, against a bar of 0.40 and 1.71 for predicting no change", "least_change_taken_as_resolved": "0.8 eV"}}, "failed": {"a barrier's change between two metals on one substrate": "an error of 0.44 eV, against a bar of 0.40 and 0.38 for predicting no change", "work of separation": "an error in a change of 1.04 J/m², against a bar of 0.45 and 0.54 for predicting no change"}}, "known_limit": "Against measurements of liquid metals on crystals with a gap, this method's works of separation did worse than predicting no change. They are those of ideal, clean faces, and can be many times the measured ones, above all on diamond, SiC and nitrides.", "warnings": ["Nothing tests how far the two crystals would react in time, or whether this interface could be grown. Other faces, endings or oxygen contents can give very different values."], "caution": "Some of these results are doubtful; see the notes after them.", "substrate": {"formula": "CuNbO3", "space_group": "C2/m", "lattice_lengths_A": [9.458, 8.445, 6.685], "face": "(110)", "cells_in_the_ending": 1, "outer_planes_before_relaxing": "O, CuO at 0.5 Å, CuNbO at 0.9 Å, NbO at 1.2 Å", "on_the_relaxed_bare_face": "each element's outermost atom lies at a depth of 0.0 Å for O, 0.4 Å for Cu and 0.8 Å for Nb", "hse06_gap_eV": 2.24, "r2scan_rvv10_gap_without_spin_orbit_coupling_eV": 1.28, "spin_orbit_coupling_included": true, "bare_ionisation_energy_eV": 6.62, "bare_electron_affinity_eV": 4.38}, "film": {"formula": "TaN", "space_group": "P-6m2", "lattice_lengths_A": [2.931, 2.931, 2.881], "face": "(10-10)", "cells_in_the_ending": 1, "outer_planes_before_relaxing": "N, Ta at 0.8 Å, N at 2.5 Å", "on_the_relaxed_bare_face": "each element's outermost atom lies at a depth of 0.0 Å for N and 0.6 Å for Ta", "note": "The lattice lengths are the unstrained crystal's, and the bare levels the strained film's.", "bare_work_function_eV": 5.4}, "fit": "5 cells of TaN(10-10) on 1 of CuNbO₃(110), with [1-21-6] along [1-10], in 42.4 Å² and 130 atoms; the film is strained by +2.4% and −2.0% in the plane and −0.1% along its normal", "values": {"electron_barrier_eV": 1.12, "hole_barrier_eV": 1.12, "work_of_separation_J_per_m2": 1.67, "shortest_distance_across_A": 1.96, "interface_dipole_eV": -0.11}, "standard_errors": {"electron_barrier_eV": 0.07, "hole_barrier_eV": 0.07, "interface_dipole_eV": 0.07}, "definitions": {"electron_barrier_eV": "The substrate's conduction edge less the Fermi level.", "hole_barrier_eV": "The Fermi level less the substrate's valence edge.", "work_of_separation_J_per_m2": "The energy to part the interface into two relaxed slabs, with the film still strained.", "shortest_distance_across_A": "The shortest distance between an atom of the substrate and one of the film.", "interface_dipole_eV": "How far joining raises the film's levels against the substrate's, from where a common vacuum level puts them.", "standard_errors": "Rough allowances for tied endings, a field in a slab, charge in r²SCAN's bands or a semimetal's gap on the k-mesh. They aren't statistical, and leave out the method's own error."}, "search": ["the learned potential PET-MAD, with D3's dispersion, relaxed 32 placings of 2 pairs of endings, and has a work of separation of 1.61 J/m² for this one", "CuNbO₃ ends, before relaxing and in one cell of its face, in O, CuO at 0.5 Å, CuNbO at 0.9 Å, NbO at 1.2 Å", "TaN ends, before relaxing and in one cell of its face, in N, Ta at 0.8 Å, N at 2.5 Å"], "other_endings": ["in the same DFT with CuNbO₃ ending in O, O at 0.9 Å, CuNbO at 1.4 Å, NbO at 1.7 Å, which ranks 0.41 J/m² behind: electron barrier 0.97 eV, hole barrier 1.27 eV, dipole −0.38 eV and work of separation 1.21 J/m², with a bare ionisation energy of 7.05 eV for CuNbO₃ and Ta–O nearest across (its joined cell's furthest atom, of O, moved 1.43 Å; less sure, for a rearranged joined cell)"], "bonding": "shortest distance across 1.96 Å (N–Cu, the film's atom first); contacts within 1.17 times their covalent radii and 0.7 Å of both atoms' shortest: N–Cu 2.4 per nm² at 1.96 Å, Ta–O 7.1 per nm² at 2.20–2.30 Å, N–Nb 4.7 per nm² at 2.20–2.25 Å, Ta–Cu 2.4 per nm² at 3.03 Å", "structure": {"cell_A": [[6.34, 0.0, 0.0], [0.178, 6.682, 0.0], [0.0, 0.0, 50.4]], "symbols": "O O Cu Nb O Cu Nb O O O O O O Nb Cu O Nb Cu O O O O Cu Nb O Cu Nb O O O O O O Nb Cu O Nb Cu O O O O Cu Nb O Cu Nb O O O O O O Nb Cu O Nb Cu O O O O Cu Nb O Cu Nb O O O O O O Nb Cu O Nb Cu O O Ta N Ta N Ta N Ta N Ta N Ta N Ta N Ta N Ta N Ta N Ta N Ta N Ta N Ta N Ta N Ta N Ta N Ta N Ta N Ta N Ta N Ta N Ta N Ta N Ta N", "substrate_atoms": 80, "positions_from_the_learned_potential_A": [[2.15, 4.81, 6.9], [4.49, 3.45, 7.34], [2.86, 6.42, 7.33], [2.48, 3.26, 7.79], [0.74, 2.47, 7.56], [5.19, 5.12, 7.44], [5.35, 1.79, 8.08], [3.36, 1.39, 7.75], [5.73, 0.06, 7.69], [2.53, 3.65, 9.59], [5.35, 2.05, 9.95], [1.98, 6.18, 10.91], [4.55, 4.63, 11.25], [2.53, 4.52, 11.34], [2.63, 0.95, 11.56], [0.78, 3.62, 11.63], [5.43, 2.86, 11.68], [5.24, 6.21, 11.96], [3.38, 2.52, 12.12], [5.88, 1.11, 12.53], [2.69, 4.68, 13.35], [5.2, 3.28, 13.75], [3.49, 6.26, 13.92], [3.15, 2.92, 14.21], [1.44, 2.17, 14.26], [5.91, 4.86, 14.34], [6.04, 1.32, 14.55], [4.01, 1.16, 14.62], [0.35, 6.34, 15.01], [3.31, 3.71, 15.89], [5.97, 2.22, 16.29], [2.77, 6.28, 17.17], [5.27, 4.78, 17.56], [3.24, 4.61, 17.63], [3.38, 1.07, 17.84], [1.5, 3.76, 17.92], [6.14, 3.01, 17.97], [5.97, 6.36, 18.25], [4.08, 2.65, 18.43], [0.25, 1.26, 18.82], [3.4, 4.83, 19.65], [5.91, 3.43, 20.05], [4.21, 6.41, 20.22], [3.86, 3.07, 20.51], [2.16, 2.32, 20.55], [0.28, 5.01, 20.64], [0.42, 1.47, 20.85], [4.72, 1.31, 20.92], [1.07, 6.48, 21.31], [4.03, 3.86, 22.19], [0.34, 2.37, 22.58], [3.48, 6.43, 23.46], [5.99, 4.93, 23.86], [3.95, 4.76, 23.93], [4.09, 1.22, 24.13], [2.22, 3.91, 24.22], [0.51, 3.16, 24.26], [0.34, 6.51, 24.55], [4.8, 2.8, 24.73], [0.97, 1.41, 25.12], [4.12, 4.98, 25.95], [0.27, 3.58, 26.35], [4.95, 6.54, 26.54], [4.57, 3.21, 26.8], [2.92, 2.38, 26.76], [0.97, 5.16, 26.98], [1.14, 1.56, 27.1], [5.47, 1.46, 27.24], [1.78, 6.61, 27.71], [4.55, 3.92, 28.57], [1.21, 2.66, 28.74], [4.26, 6.43, 30.02], [0.35, 4.97, 30.16], [4.76, 4.73, 30.31], [4.17, 1.34, 30.95], [2.98, 3.98, 30.98], [1.2, 3.12, 30.52], [1.53, 6.22, 30.88], [5.63, 2.8, 31.02], [1.74, 1.42, 31.12], [5.55, 2.76, 43.5], [3.64, 2.09, 42.67], [4.88, 1.42, 40.99], [2.96, 0.75, 40.14], [5.55, 2.75, 38.46], [3.63, 2.09, 37.61], [4.88, 1.42, 35.92], [2.95, 0.75, 35.09], [4.22, 0.09, 33.39], [3.67, 2.03, 32.72], [0.55, 5.43, 43.5], [4.97, 4.76, 42.67], [6.22, 4.09, 40.99], [4.3, 3.42, 40.14], [0.55, 5.43, 38.46], [4.97, 4.76, 37.61], [6.22, 4.08, 35.92], [4.3, 3.43, 35.05], [5.57, 2.75, 33.27], [4.98, 4.83, 32.61], [1.71, 1.42, 43.5], [6.14, 0.75, 42.67], [1.04, 0.08, 40.99], [5.64, 6.09, 40.14], [1.71, 1.42, 38.46], [6.13, 0.75, 37.61], [1.04, 0.08, 35.93], [5.64, 6.09, 35.12], [0.55, 5.45, 33.39], [6.1, 0.71, 32.79], [3.05, 4.09, 43.5], [1.13, 3.43, 42.67], [2.38, 2.75, 40.99], [0.46, 2.08, 40.14], [3.05, 4.09, 38.46], [1.13, 3.42, 37.61], [2.38, 2.76, 35.9], [0.46, 2.09, 35.08], [1.7, 1.41, 33.28], [1.13, 3.47, 32.73], [4.22, 0.08, 43.5], [2.47, 6.1, 42.67], [3.72, 5.43, 40.99], [1.8, 4.76, 40.14], [4.21, 0.08, 38.46], [2.47, 6.1, 37.61], [3.72, 5.41, 35.92], [1.81, 4.76, 35.09], [3.06, 4.09, 33.25], [2.45, 6.08, 32.71]], "relaxed_positions_A": [[2.15, 4.81, 6.9], [4.49, 3.45, 7.34], [2.86, 6.42, 7.33], [2.48, 3.26, 7.79], [0.74, 2.47, 7.56], [5.19, 5.12, 7.44], [5.35, 1.79, 8.08], [3.36, 1.39, 7.75], [5.73, 0.06, 7.69], [2.53, 3.65, 9.59], [5.35, 2.05, 9.95], [1.98, 6.18, 10.91], [4.55, 4.63, 11.25], [2.53, 4.52, 11.34], [2.63, 0.95, 11.56], [0.78, 3.62, 11.63], [5.43, 2.86, 11.68], [5.24, 6.21, 11.96], [3.38, 2.52, 12.12], [5.88, 1.11, 12.53], [2.69, 4.68, 13.35], [5.2, 3.28, 13.75], [3.49, 6.26, 13.92], [3.15, 2.92, 14.21], [1.44, 2.17, 14.26], [5.91, 4.86, 14.34], [6.04, 1.32, 14.55], [4.01, 1.16, 14.62], [0.35, 6.34, 15.01], [3.31, 3.71, 15.89], [5.97, 2.22, 16.29], [2.77, 6.28, 17.17], [5.27, 4.78, 17.56], [3.24, 4.61, 17.63], [3.38, 1.07, 17.84], [1.5, 3.76, 17.92], [6.14, 3.01, 17.97], [5.97, 6.36, 18.25], [4.08, 2.65, 18.43], [0.25, 1.26, 18.82], [3.4, 4.83, 19.65], [5.91, 3.43, 20.05], [4.21, 6.41, 20.22], [3.86, 3.07, 20.51], [2.16, 2.32, 20.55], [0.28, 5.01, 20.64], [0.42, 1.47, 20.85], [4.72, 1.31, 20.92], [1.07, 6.48, 21.31], [4.03, 3.86, 22.19], [0.34, 2.37, 22.58], [3.48, 6.43, 23.46], [5.99, 4.93, 23.86], [3.95, 4.76, 23.93], [4.09, 1.22, 24.13], [2.22, 3.91, 24.22], [0.51, 3.16, 24.26], [0.34, 6.51, 24.55], [4.8, 2.8, 24.73], [0.97, 1.41, 25.12], [4.12, 4.98, 25.95], [0.27, 3.6, 26.33], [4.95, 6.54, 26.53], [4.57, 3.22, 26.83], [2.93, 2.37, 26.73], [0.96, 5.17, 26.99], [1.15, 1.59, 27.12], [5.47, 1.45, 27.21], [1.74, 6.63, 27.74], [4.56, 3.91, 28.57], [1.21, 2.7, 28.7], [4.3, 6.45, 29.96], [0.33, 4.99, 30.19], [4.7, 4.74, 30.34], [4.08, 1.33, 30.95], [2.95, 4.01, 30.95], [1.17, 3.16, 30.52], [1.25, 6.51, 30.59], [5.62, 2.8, 30.97], [1.78, 1.45, 31.07], [5.55, 2.75, 43.46], [3.63, 2.09, 42.64], [4.88, 1.41, 40.95], [2.96, 0.74, 40.11], [5.55, 2.75, 38.42], [3.63, 2.08, 37.58], [4.88, 1.42, 35.89], [2.95, 0.75, 35.06], [4.2, 0.09, 33.36], [3.66, 2.04, 32.73], [0.55, 5.43, 43.46], [4.97, 4.76, 42.64], [6.22, 4.09, 40.95], [4.3, 3.42, 40.11], [0.54, 5.42, 38.42], [4.97, 4.76, 37.58], [6.21, 4.08, 35.88], [4.3, 3.43, 35.01], [5.56, 2.75, 33.25], [4.97, 4.83, 32.58], [1.71, 1.42, 43.46], [6.13, 0.75, 42.64], [1.04, 0.08, 40.95], [5.63, 6.09, 40.11], [1.71, 1.41, 38.42], [6.13, 0.75, 37.58], [1.04, 0.08, 35.89], [5.63, 6.08, 35.07], [0.55, 5.47, 33.34], [6.11, 0.71, 32.76], [3.05, 4.09, 43.46], [1.13, 3.42, 42.64], [2.38, 2.75, 40.95], [0.46, 2.08, 40.11], [3.04, 4.09, 38.42], [1.13, 3.42, 37.58], [2.38, 2.75, 35.87], [0.46, 2.09, 35.03], [1.71, 1.4, 33.27], [1.12, 3.47, 32.7], [4.21, 0.08, 43.46], [2.47, 6.1, 42.64], [3.72, 5.42, 40.95], [1.8, 4.75, 40.11], [4.21, 0.08, 38.42], [2.47, 6.09, 37.58], [3.71, 5.41, 35.89], [1.8, 4.75, 35.05], [3.04, 4.11, 33.24], [2.45, 6.09, 32.75]], "largest_force_eV_per_A": 0.074}, "notes_on_the_results": {"warnings": ["The slab of CuNbO₃ carries a field, by which its levels are put 0.46 eV higher at the interface than in its middle. The values are less sure for that.", "Alone, the slab of CuNbO₃ has states deep in its gap, as a face that isn't fully reconstructed does. Its bare levels, the dipole and the work may therefore be far from a real surface's, and so may the line-up where the crystals hardly bond."]}, "run_times": ["structure search with the learned potential PET-MAD and D3 (130 atoms): 413 s on 16 vCPUs (AMD EPYC).", "r²SCAN+rVV10 potentials and edges of a bulk crystal in our DFT code (20 atoms): 20 s on 16 vCPUs (Intel Xeon).", "HSE06 band edges of a bulk crystal in our DFT code (20 atoms): 8 s on 60 vCPUs (AMD EPYC).", "r²SCAN+rVV10 relaxation of a slab in our DFT code, 5 runs (50 to 130 atoms): 43 to 1,732 s each on 16 vCPUs (AMD EPYC, Intel Xeon).", "r²SCAN+rVV10 single point of a slab in our DFT code, 5 runs (50 to 130 atoms): 81 to 700 s each on 16 vCPUs (AMD EPYC, Intel Xeon)."]}